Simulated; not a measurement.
{"formula": "BaBi7Ti6O24", "space_group": "P1", "property": "effective masses", "method": {"name": "r²SCAN without spin–orbit coupling or phonons, as the bare bands' conductivity masses, averaged over each edge's carriers at 300 K", "program": "The DFT code and BoltzTraP2 26.3.1", "known_error": "We have no test on magnets or on bands as narrow as its holes', whose masses depend strongly on the functional, and whose real carriers often hop as small polarons."}, "notes": ["A carrier's mass is the harmonic mean over directions.", "The distance to the next band is the least at one k-point, among the states within 0.1 eV of the edge.", "A density-of-states mass is that of one band with both spins which would hold as many carriers.", "The moments are held in their order, which a real crystal may have lost at 300 K. Another order, even of nearly the same energy, can halve or double a heavy mass.", "Values are capped at 50 mₑ. A heavier mass is only rough, and the interpolation's noise can make it far too light.", "Coordinates of k are in the reciprocal axes of the conventional cell.", "The remaining notes are on the crystal's structure and ground state.", "r²SCAN can choose the wrong magnetic order, or give one to a crystal that really has none."], "caution": "Some of these results are doubtful; see the notes after them.", "values": {"electron_mass_mₑ": 2.9, "electron_masses_by_direction_mₑ": {"at 12° from the normal to the bc plane": 1.5, "at 12° from b": 2.9, "normal to the ab plane": "over 50"}, "electron_density_of_states_mass_mₑ": 1.9, "effective_density_of_conduction_states_at_300_K_per_cm3": 6.6e+19, "conduction_bottom_at": "zone-boundary point k = (0, 0, 0.5)", "distance_to_the_next_conduction_band_of_its_spin_eV": 2.44, "distance_to_the_conduction_bottom_of_the_other_spin_eV": 2.44, "hole_mass_mₑ": 4.4, "hole_masses_by_direction_mₑ": {"at 18° from b": 2.1, "at 18° from a": 5.2, "normal to the ab plane": "over 50"}, "hole_density_of_states_mass_mₑ": 2.3, "effective_density_of_valence_states_at_300_K_per_cm3": 8.8e+19, "valence_top_at": "zone-boundary point k = (0.5, −0.5, 0.5)", "distance_to_the_next_valence_band_of_its_spin_eV": 0.09, "distance_to_the_valence_top_of_the_other_spin_eV": 0.07}, "structure": {"cell": {"a": 5.39, "b": 5.407, "c": 17.317, "alpha": 99.02, "beta": 90.39, "gamma": 90.18}, "sites": [["Ba", "1a", 0.0038, -0.0096, -0.0021], ["Bi", "1a", 0.0101, 0.7908, 0.6893], ["Bi", "1a", 0.4817, 0.2895, 0.6898], ["Bi", "1a", 0.4819, 0.5859, 0.2638], ["Bi", "1a", 0.5123, 0.7045, 0.5396], ["Bi", "1a", 0.5247, 0.4523, 0.9695], ["Bi", "1a", 0.9723, 0.2062, 0.5395], ["Bi", "1a", 0.9887, 0.106, 0.2525], ["Ti", "1a", 0.0039, 0.425, 0.8539], ["Ti", "1a", 0.476, 0.1922, 0.3802], ["Ti", "1a", 0.4809, 0.0675, 0.1294], ["Ti", "1a", 0.4889, 0.9131, 0.8538], ["Ti", "1a", 0.9904, 0.5686, 0.1279], ["Ti", "1a", 0.988, 0.7039, 0.3809], ["O", "1a", 0.0132, 0.3707, 0.7524], ["O", "1a", 0.069, 0.6862, 0.253], ["O", "1a", 0.178, 0.0167, 0.3818], ["O", "1a", 0.1783, 0.291, 0.1349], ["O", "1a", 0.2361, 0.0196, 0.6171], ["O", "1a", 0.2392, 0.6915, 0.8822], ["O", "1a", 0.2677, 0.795, 0.12], ["O", "1a", 0.2508, 0.1978, 0.8856], ["O", "1a", 0.2509, 0.5196, 0.6174], ["O", "1a", 0.2811, 0.5102, 0.3768], ["O", "1a", 0.4134, 0.169, 0.2541], ["O", "1a", 0.4758, 0.8748, 0.7522], ["O", "1a", 0.5172, 0.0856, 0.0249], ["O", "1a", 0.5593, 0.2585, 0.482], ["O", "1a", 0.6942, 0.9124, 0.3441], ["O", "1a", 0.6971, 0.395, 0.1631], ["O", "1a", 0.7363, 0.0232, 0.6176], ["O", "1a", 0.7357, 0.1961, 0.8845], ["O", "1a", 0.734, 0.6798, 0.8816], ["O", "1a", 0.7715, 0.8879, 0.1486], ["O", "1a", 0.7498, 0.5233, 0.6175], ["O", "1a", 0.7572, 0.4292, 0.3458], ["O", "1a", 0.9219, 0.7587, 0.4834], ["O", "1a", 0.9192, 0.5044, 0.0227]], "relaxed_in": "r²SCAN", "starting_structure": "a guess, made by putting other elements into another crystal's structure, and relaxing or resizing it with learned potentials"}, "ground_state": {"method": "r²SCAN", "program": "dft", "energy_above_hull_meV_per_atom": 20, "magnetic_order": "ferromagnetic", "kind_of_order_is_decided_in_this_method": false}, "notes_on_the_results": {"notes": ["Electrons, whose edge lies at the zone-boundary point k = (0, 0, 0.5): 1.46 mₑ at 12° from the normal to the bc plane, 2.92 at 12° from b and 6400 normal to the ab plane, with a harmonic mean of 2.92. Their density-of-states mass, that of one band with both spins which would hold as many carriers as all their valleys do, is 1.91 mₑ. At the edge's own wavevector, the next band of its spin lies 2.44 eV higher. Among the states within 0.1 eV of the edge, that vertical distance is no smaller. The other spin's edge lies about 2.44 eV higher.", "Holes, whose edge lies at the zone-boundary point k = (0.5, −0.5, 0.5): 2.06 mₑ at 18° from b, 5.24 at 18° from a and 150 normal to the ab plane, with a harmonic mean of 4.39. Their density-of-states mass, that of one band with both spins which would hold as many carriers as all their valleys do, is 2.31 mₑ. At the edge's own wavevector, the next band of its spin lies 0.17 eV lower. Among the states within 0.1 eV of the edge, that vertical distance falls to about 0.09 eV. The other spin's edge lies about 0.07 eV lower.", "The gap of these bands, 0.29 eV, is well under HSE06's, 0.87, so their edges may be other states than the real ones, or have other shapes.", "The remaining notes are on the crystal's structure and ground state.", "The magnetic order is undecided, since the lowest states are too close to rank with confidence.", "The gap depends on the order: in r²SCAN and on the same k-points, another state, with opposed spins and no net moment, has a gap that is 0.17 eV wider.", "The ground state's band edges weren't searched for again with spin–orbit coupling, so its gap with that may be too wide.", "In r²SCAN, a gap as narrow as this crystal's is often half the real one, or less."]}, "run_times": {"this_property": ["r²SCAN single point with band energies, 8 runs (38 atoms, 98 k-points, spin-polarised): from 1.8 min (bands at 1 k-point) to 6.8 min (bands at 296 k-points) on 16 vCPUs (AMD EPYC), summing to 35 min.", "BoltzTraP2, band interpolation and Boltzmann transport (38 atoms, 7 bands, 588 irreducible k-points): 7 s on 4 vCPUs (AMD EPYC).", "Together these used 9.4 vCPU-hours."]}}